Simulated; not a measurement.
{"property": "how strain changes a point defect's energies", "host": "rhombohedral LaAlO3", "formula": "LaAlO3", "defect": "Mg on a site of Al paired with N on a site of O", "symbol": "Mg_Al–N_O", "method": "Plane-wave PAW DFT, in a supercell of 160 sites with one k-point away from Γ, Gaussian smearing of 0.01 eV and no symmetry, at 0 K and without vibrations, dispersion or spin–orbit coupling. Each charge starts from its own lowest site, structure and spin, which a search of many sites, rebonded shapes and random moves had found in r²SCAN and HSE06, without strain and with an older build. HSE06 relaxed the atoms to 0.005 eV/Å without strain, and to 0.01 at each strain of the series. DD-r²SCAN and r²SCAN each moved the atoms again, without strain. Each method has its own lattice and elastic constants, and its cutoff's middle is 510 eV in HSE06, 570 eV in DD-r²SCAN and 570 eV in r²SCAN. DD-r²SCAN is a dielectric-dependent global hybrid on r²SCAN, whose 22.6% of exact exchange is the inverse of r²SCAN's optical permittivity. Each relaxed cell was searched for lower electronic states, with an open shell's net spin held. A strained one starts from the unstrained structure and magnetic order, so another form may come lower under strain. Dipoles come from the stress less the perfect supercell's, averaged over the defect's own symmetry. Charged formation energies have Kumagai and Oba's correction, with r²SCAN's static permittivity and its slope in the strain. Their dipoles take the band edge's own slope, in place of the program's estimated offset.", "known_error": "Against measurements, and as a share of their mean size, HSE06 missed the volumes of 12 dopants in Si, Ge, GaAs and diamond by 20% on average, the pressure shifts of 16 levels in Si, Ge, GaAs and InP by 19%, and the traceless dipoles of 6 defects in Si and diamond by 26%, with every clear sign right. Most of those levels' shifts are largely the band's own. No other host was checked, and so no oxide or nitride.", "definitions": "Strain and stress are positive in tension. The conventional cell's a lies along x and its b in the plane of x and y, and tensors are listed as xx, yy, zz, yz, xz and xy. The elastic dipole is minus the formation energy's slope in the strain, with the atoms' chemical potentials fixed. The relaxation volume is that energy's slope in the pressure, where 1 Å³ is 6.24 meV/GPa. It's the crystal's change of volume at a fixed number of sites. An atom's listed neighbours are only its nearest, and may leave out bonds that are over about a tenth longer. A charged defect's values depend on where its electrons go, and have the Fermi level tied to the valence band's top unless they name the conduction band. Where a strain splits either edge, dipoles and slopes take its mean, while the series takes the highest valence state and the lowest conduction one. Under biaxial strain the crystal is a film on the named plane with a free face, and under uniaxial stress a bar along the named direction with free sides, both by linear elasticity. Slopes are for the printed orientation under each equivalent plane or direction. The series takes at each sign the one that lowers the energy most, as if the defect could turn. Each charge is oriented and turned by itself, so the difference of two charges' printed slopes needn't be a level's. The values hold only for the printed form and its copies under the host's symmetry. Any form on an unlike site or along an unlike bond wasn't strained, though it can lie close in energy and have slopes of the other sign.", "notes": ["This host's stress is far from linear in a strain of 1%, so its elastic constants, and the volumes and slopes that rest on them, are rough.", "By the search it can also take the charge -2, -1 and +1, at which it wasn't strained.", "All the methods share a supercell and k-point that needn't have the host's symmetry. Where an unpaired electron has nearly equal orbitals to choose from, that can pick one or turn the dipole.", "At a biaxial strain of -1% in HSE06, the charge +4 may have changed its form, as its energy is 21 meV lower than the stresses account for.", "The series has no value for the charge +4 at a biaxial strain of -2%, since the whole supercell distorted, so the strained host may not be stable around it.", "At a biaxial strain of -1% in HSE06, the charge +3 may have changed its form, as its energy is 23 meV lower than the stresses account for.", "The series has no value for the charge +3 at a biaxial strain of -2%, since the whole supercell distorted, so the strained host may not be stable around it.", "At a biaxial strain of -2% in HSE06, the charge +2 may have changed its form, as an atom moved 0.19 Å and its energy is 258 meV higher than the stresses account for."], "host_crystal": {"space_group": "R-3c", "a_b_c_Å": {"HSE06": [5.359, 5.359, 13.07], "DD-r²SCAN": [5.341, 5.341, 13.046], "r²SCAN": [5.369, 5.369, 13.111]}, "volume_per_atom_Å3": {"HSE06": 10.83, "DD-r²SCAN": 10.74, "r²SCAN": 10.91}, "bulk_modulus_GPa": {"HSE06": 200, "DD-r²SCAN": 211, "r²SCAN": 200}, "elastic_constants_in_HSE06_GPa": {"C11": 333, "C12": 166, "C13": 95, "C14": 47, "C24": -47, "C33": 425, "C44": 115, "C56": 47, "C66": 83}, "band_gap_eV": {"HSE06": 5.46, "DD-r²SCAN": 6.22, "r²SCAN": 4.39}, "gap_under_pressure_meV_per_GPa": {"HSE06": -9.1, "DD-r²SCAN": -8.3, "r²SCAN": -5.9}, "dipole_to_add_per_unit_charge_for_the_conduction_band_in_HSE06_eV": [-3.9, -3.9, 2.6, 0.0, 0.0, 0.0]}, "states": [{"charge": 4, "net_spin_μB": 0, "structure_in_HSE06": {"point_group_within_0.1_Å": "1", "in_words": "One N lies between the sites, with 2 O at 1.25 to 1.26 Å and 2 La at 2.46 Å. One Mg has 4 O at 1.88 to 1.95 Å and 1 O at 2.14 Å, and lies 0.16 Å from a site of Al, which in the perfect crystal has 6 neighbours at a mean 1.90 Å. A site of O, which in the perfect crystal has 6 neighbours at a mean 2.42 Å, is empty, with 1 Mg at 2.01 Å, 1 Al at 2.08 Å and 4 La at 2.77 to 3.01 Å from its middle. The host's other largest moves are La by 0.47 Å, La by 0.47 Å, O by 0.45 Å and O by 0.36 Å.", "nearest_atoms_Å": ["N -0.22 1.22 0.67", "Mg 0.75 -1.14 0.21", "O 0.68 0.68 1.34", "O -0.52 2.35 1.15", "O 2.04 -1.96 1.30", "O 0.44 -2.48 -1.09", "O -0.84 -1.58 1.25", "O 1.94 -0.08 -0.92", "Al -2.13 0.63 -2.06", "La -2.38 0.36 1.49", "La 0.96 2.29 -1.20", "La 0.74 -1.03 -3.13", "La -2.02 -2.62 -0.89"]}, "Bader_charges_and_volumes_in_HSE06": "N +0.38 e and 7.5 Å³; Mg +1.73 e and 4.5 Å³; the perfect host's Al +2.59 e and 3.1 Å³; the perfect host's La +2.19 e and 16.3 Å³; the perfect host's O -1.59 e and 11.6 Å³", "elastic_dipole_eV": {"HSE06": [29.2, 17.7, 36.6, -4.0, -4.5, 8.4], "DD-r²SCAN": [30.0, 18.7, 37.4, -3.8, -4.5, 7.8], "r²SCAN": [27.1, 16.2, 34.7, -4.0, -5.0, 7.5]}, "relaxation_volume_Å3": {"HSE06": 22.1, "DD-r²SCAN": 21.6, "r²SCAN": 20.6}, "relaxation_volume_with_the_Fermi_level_at_the_conduction_band_Å3": {"HSE06": 16.3, "DD-r²SCAN": 16.3, "r²SCAN": 16.8}, "slopes_of_the_formation_energy": {"meV_per_%_of_biaxial_strain": {"(0 0 1)": {"HSE06": -304, "DD-r²SCAN": -323, "r²SCAN": -279}}, "meV_per_%_of_strain_under_uniaxial_stress": {"[1 0 0]": {"HSE06": -182, "DD-r²SCAN": -185, "r²SCAN": -173}, "[1 1 0]": {"HSE06": -148, "DD-r²SCAN": -149, "r²SCAN": -136}, "[0 1 0]": {"HSE06": 129, "DD-r²SCAN": 107, "r²SCAN": 122}}}}, {"charge": 3, "net_spin_μB": 1, "structure_in_HSE06": {"point_group_within_0.04_Å": "1", "in_words": "One N lies between the sites, with 2 O at 1.32 to 1.35 Å and 2 La at 2.43 Å. One Mg has 5 O at 1.89 to 2.11 Å, and lies on a site of Al, which in the perfect crystal has 6 neighbours at a mean 1.90 Å. A site of O, which in the perfect crystal has 6 neighbours at a mean 2.42 Å, is empty, with 1 Mg at 2.01 Å, 1 Al at 2.08 Å and 4 La at 2.76 to 2.99 Å from its middle. The host's other largest moves are O by 0.51 Å, La by 0.41 Å, La by 0.41 Å and O by 0.31 Å. The largest moments, in μB, are 0.44 on N, 0.20 on O and 0.17 on O.", "nearest_atoms_Å": ["N -0.17 1.12 0.66", "Mg 0.72 -1.07 0.22", "O 0.79 0.65 1.44", "O -0.53 2.33 1.12", "O 2.02 -1.96 1.26", "O 0.40 -2.44 -1.08", "O -0.86 -1.57 1.27", "O 1.94 -0.09 -0.94", "Al -2.15 0.67 -2.06", "La -2.35 0.44 1.48", "La 0.90 2.33 -1.15", "La 0.72 -0.98 -3.12", "La -2.05 -2.58 -0.87"]}, "Bader_charges_and_volumes_in_HSE06": "N +0.07 e and 8.4 Å³; Mg +1.73 e and 4.4 Å³", "elastic_dipole_eV": {"HSE06": [25.5, 12.9, 31.3, -4.6, -5.8, 9.0], "DD-r²SCAN": [26.3, 13.9, 32.6, -4.7, -6.1, 8.7], "r²SCAN": [24.9, 12.9, 31.1, -4.5, -6.0, 8.6]}, "relaxation_volume_Å3": {"HSE06": 18.5, "DD-r²SCAN": 18.2, "r²SCAN": 18.2}, "relaxation_volume_with_the_Fermi_level_at_the_conduction_band_Å3": {"HSE06": 14.1, "DD-r²SCAN": 14.2, "r²SCAN": 15.4}, "slopes_of_the_formation_energy": {"meV_per_%_of_biaxial_strain": {"(0 0 1)": {"HSE06": -244, "DD-r²SCAN": -259, "r²SCAN": -240}}, "meV_per_%_of_strain_under_uniaxial_stress": {"[1 0 0]": {"HSE06": -181, "DD-r²SCAN": -184, "r²SCAN": -176}, "[1 1 0]": {"HSE06": -143, "DD-r²SCAN": -147, "r²SCAN": -142}, "[0 1 0]": {"HSE06": 163, "DD-r²SCAN": 149, "r²SCAN": 156}}}}, {"charge": 2, "net_spin_μB": 0, "structure_in_HSE06": {"point_group_within_0.1_Å": "1", "in_words": "One Mg has 5 O at 1.93 to 1.99 Å, and lies on a site of Al, which in the perfect crystal has 6 neighbours at a mean 1.90 Å. One N lies between the sites, with 2 O at 1.44 to 1.47 Å, 1 Al at 1.83 Å, 1 La at 2.41 Å and 1 La at 2.66 Å. A site of O, which in the perfect crystal has 6 neighbours at a mean 2.42 Å, is empty, with 1 Mg at 1.97 Å, 1 Al at 2.20 Å, 1 La at 2.64 Å and 3 La at 2.82 to 2.97 Å from its middle. The host's other largest moves are O by 0.57 Å, Al by 0.48 Å and La by 0.30 Å.", "nearest_atoms_Å": ["Mg 1.13 0.39 -1.15", "N -0.79 -0.10 1.20", "O -1.80 0.43 2.06", "O -0.29 -1.30 1.89", "Al -1.95 -1.48 0.87", "O 2.56 0.98 -2.31", "O 2.30 -0.62 0.07", "O 1.25 1.97 0.02", "O -0.35 1.27 -2.12", "O 0.74 -1.29 -2.15", "La 1.30 0.51 2.24", "La -1.64 2.06 -0.09", "La -1.67 -1.20 -2.36", "La 1.17 -2.79 -0.08"]}, "Bader_charges_and_volumes_in_HSE06": "Mg +1.73 e and 4.4 Å³; N -0.46 e and 9.8 Å³", "elastic_dipole_eV": {"HSE06": [29.2, 20.8, 17.3, 2.8, 7.6, 5.9], "DD-r²SCAN": [30.4, 21.3, 17.2, 3.2, 8.5, 5.9], "r²SCAN": [29.0, 20.7, 16.9, 3.0, 8.0, 5.7]}, "relaxation_volume_Å3": {"HSE06": 18.0, "DD-r²SCAN": 17.5, "r²SCAN": 17.8}, "relaxation_volume_with_the_Fermi_level_at_the_conduction_band_Å3": {"HSE06": 15.1, "DD-r²SCAN": 14.9, "r²SCAN": 16.0}, "slopes_of_the_formation_energy": {"meV_per_%_of_biaxial_strain": {"(0 0 1)": {"HSE06": -422, "DD-r²SCAN": -441, "r²SCAN": -422}}, "meV_per_%_of_strain_under_uniaxial_stress": {"[1 0 0]": {"HSE06": -140, "DD-r²SCAN": -154, "r²SCAN": -140}, "[1 1 0]": {"HSE06": -107, "DD-r²SCAN": -111, "r²SCAN": -104}, "[0 1 0]": {"HSE06": -32, "DD-r²SCAN": -45, "r²SCAN": -40}}}}], "levels": [{"transition": "(+4/+3)", "notes": ["In r²SCAN it lies outside the gap."], "above_the_valence_band_eV": {"HSE06": 0.14, "DD-r²SCAN": 0.37, "r²SCAN": -0.32}, "growth_of_its_distance_from_the_valence_band_meV_per_GPa": {"HSE06": -23, "DD-r²SCAN": -21, "r²SCAN": -15}, "growth_of_its_distance_from_the_conduction_band_meV_per_GPa": {"HSE06": 13, "DD-r²SCAN": 13, "r²SCAN": 9}}, {"transition": "(+3/+2)", "above_the_valence_band_eV": {"HSE06": 1.24, "DD-r²SCAN": 1.66, "r²SCAN": 0.49}, "growth_of_its_distance_from_the_valence_band_meV_per_GPa": {"HSE06": -3, "DD-r²SCAN": -4, "r²SCAN": -2}, "growth_of_its_distance_from_the_conduction_band_meV_per_GPa": {"HSE06": -6, "DD-r²SCAN": -4, "r²SCAN": -4}}], "agreement_of_the_methods": "Each of the defect's volumes and slopes has 3 methods. Of the 22 that aren't close to zero, they agree on every sign, and their range is a median 8% of the largest size. They agree on the order of the charges' volumes.", "series_in_HSE06": {"hydrostatic_pressure": {"volume_change_%": [-1.5, 0.0, 1.5], "pressure_GPa": [3.1, 0.0, -2.89], "band_gap_eV": [5.426, 5.456, 5.486], "charge_+4": {"change_in_formation_energy_meV": [403, 0, -410], "the_same_at_the_conduction_band_meV": [282, 0, -291], "mean_distance_from_N_to_its_2_nearest_O_Å": [1.255, 1.254, 1.253], "mean_distance_from_Mg_to_its_4_nearest_O_Å": [1.907, 1.918, 1.929]}, "charge_+3": {"change_in_formation_energy_meV": [342, 0, -346], "the_same_at_the_conduction_band_meV": [251, 0, -257], "mean_distance_from_N_to_its_2_nearest_O_Å": [1.334, 1.335, 1.335], "mean_distance_from_Mg_to_its_5_nearest_O_Å": [1.953, 1.966, 1.979]}, "charge_+2": {"change_in_formation_energy_meV": [336, 0, -339], "the_same_at_the_conduction_band_meV": [276, 0, -280], "mean_distance_from_Mg_to_its_5_nearest_O_Å": [1.951, 1.963, 1.976], "mean_distance_from_N_to_its_2_nearest_O_Å": [1.452, 1.452, 1.452]}, "(+4/+3)_above_the_valence_band_eV": [0.082, 0.143, 0.207], "(+3/+2)_above_the_valence_band_eV": [1.237, 1.243, 1.251]}, "biaxial_strain_on_(0 0 1)": {"strain_%": [-2.0, -1.0, 0.0, 1.0, 2.0], "stress_GPa": [-9.81, -4.72, 0.0, 4.4, 8.5], "volume_change_per_unit_strain": 1.55, "band_gap_eV": [5.244, 5.36, 5.456, 5.516, 5.526], "rise_of_the_valence_top_beyond_its_mean_slope_meV": [13, 3, 0, 23, 87], "charge_+4": {"change_in_formation_energy_meV": [null, 243, 0, -252, -404], "the_same_at_the_conduction_band_meV": [null, -142, 0, -13, -125], "mean_distance_from_N_to_its_2_nearest_O_Å": [null, 1.254, 1.254, 1.253, 1.252], "mean_distance_from_Mg_to_its_4_nearest_O_Å": [null, 1.907, 1.918, 1.929, 1.941]}, "charge_+3": {"change_in_formation_energy_meV": [null, 180, 0, -216, -369], "the_same_at_the_conduction_band_meV": [null, -109, 0, -37, -159], "mean_distance_from_N_to_its_2_nearest_O_Å": [null, 1.333, 1.335, 1.336, 1.336], "mean_distance_from_Mg_to_its_5_nearest_O_Å": [null, 1.955, 1.966, 1.978, 1.99]}, "charge_+2": {"change_in_formation_energy_meV": [1012, 388, 0, -385, -707], "the_same_at_the_conduction_band_meV": [588, 195, 0, -265, -567], "mean_distance_from_Mg_to_its_5_nearest_O_Å": [1.936, 1.948, 1.963, 1.978, 1.994], "mean_distance_from_N_to_its_2_nearest_O_Å": [1.452, 1.447, 1.452, 1.453, 1.455]}, "(+4/+3)_above_the_valence_band_eV": [null, 0.08, 0.143, 0.18, 0.179], "(+3/+2)_above_the_valence_band_eV": [null, 1.451, 1.243, 1.075, 0.905]}, "uniaxial_stress_along_[1 0 0]_unless_another_is_named": {"strain_%": [-1.0, 0.0, 1.0], "stress_GPa": [-2.82, 0.0, 3.0], "volume_change_per_unit_strain": 0.34, "band_gap_eV": [4.99, 5.456, 5.163], "rise_of_the_valence_top_beyond_its_mean_slope_meV": [78, 0, 32], "charge_+4": {"direction": ["[0 1 0]", null, "[1 0 0]"], "change_in_formation_energy_meV": [235, 0, -20], "the_same_at_the_conduction_band_meV": [-1630, 0, -1192], "mean_distance_from_N_to_its_2_nearest_O_Å": [1.254, 1.254, 1.254], "mean_distance_from_Mg_to_its_4_nearest_O_Å": [1.921, 1.918, 1.924]}, "charge_+3": {"direction": ["[0 1 0]", null, "[1 0 0]"], "change_in_formation_energy_meV": [120, 0, -52], "the_same_at_the_conduction_band_meV": [-1279, 0, -932], "mean_distance_from_N_to_its_2_nearest_O_Å": [1.335, 1.335, 1.335], "mean_distance_from_Mg_to_its_5_nearest_O_Å": [1.966, 1.966, 1.968]}, "charge_+2": {"direction": ["[0 1 0]", null, "[1 0 0]"], "change_in_formation_energy_meV": [221, 0, -49], "the_same_at_the_conduction_band_meV": [-712, 0, -635], "mean_distance_from_Mg_to_its_5_nearest_O_Å": [1.957, 1.963, 1.965], "mean_distance_from_N_to_its_2_nearest_O_Å": [1.45, 1.452, 1.451]}, "(+4/+3)_above_the_valence_band_eV": [0.028, 0.143, 0.111], "(+3/+2)_above_the_valence_band_eV": [1.344, 1.243, 1.246]}}, "run_times": ["HSE06 relaxation and search for lower states of the perfect supercell, in the DFT code (160 atoms): 37 s on one H200.", "HSE06 relaxation and search for lower states, in the DFT code, 5 runs (160 atoms): 33 to 38 s each on one H100.", "HSE06 relaxations and searches for lower states under strain of the perfect supercell, in the DFT code, 4 runs (160 atoms): 52 to 96 s each on one H200.", "HSE06 relaxations and searches for lower states under strain, in the DFT code, 3 runs (160 atoms): 216 to 223 s each on one H100.", "DD-r²SCAN relaxation and search for lower states of the perfect supercell, in the DFT code (160 atoms): 49 s on one H200.", "DD-r²SCAN relaxation and search for lower states, in the DFT code, 3 runs (160 atoms): 40 to 48 s each on one H100.", "r²SCAN relaxation and search for lower states of the perfect supercell, in the DFT code (160 atoms): 339 s on 8 vCPUs (AMD EPYC).", "r²SCAN relaxation and search for lower states, in the DFT code, 3 runs (160 atoms): 249 to 495 s each on 8 vCPUs (AMD EPYC 9755)."]}